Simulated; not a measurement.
{"material": "Fm-3m RbCl(100) on Immm RbO(011)", "family": "junctions of semiconductors and insulators", "design": {"substrate": "RbO", "film": "RbCl", "fit": 1}, "method": "One abrupt interface between two stoichiometric slabs in vacuum, at 0 K, with the film strained to the substrate. Indices are on the axes of each space group's standard setting. Each crystal was relaxed beforehand in r²SCAN+rVV10 in VASP. The learned potential PET-MAD ranked its faces and endings, and with D3 chose the arrangement, and but for magnetic metals and some other magnets set the film's thinning and inner displacements and each slab's far face, which DFT holds as they are. r²SCAN+rVV10 in our DFT code (PAW, 480 eV, dipole correction) relaxed up to 6 Å on each side of the interface, and the same atoms of each slab alone, for up to three pairs of endings. The values are those of the pair with the highest work of separation less the cost of its two cuts, which is the potential's less what the bare slabs gain in DFT. Band edges are those of the unstrained bulk crystals in HSE06, plus any spin–orbit shift from r²SCAN in VASP, lined up by the atoms' potentials in each slab's middle, and followed to the interface along any field there.", "check_against_measurements": {"summary": "The valence offsets were compared with published measurements on 103 pairs, whatever face was measured, and the conduction offsets on 40, many of them derived from measured gaps. They were 0.91 and 0.93 eV off (root mean square). Half of the valence offsets were within 0.38 eV, but 19 missed by over 1 eV, and the worst by 3.9 eV. Sorted afterwards, those with a face that is said to be made neutral by a partly filled plane, or with a warning of a field, did no better than predicting no change, and those with a gap of over 6 eV were about 1.2 eV off. The work and the dipole are unchecked. About a fifth of the library was added after this comparison: most of its magnets, ordered alloys and semimetals, every crystal of over 24 atoms, and those with Pr, Nd or a noble gas.", "properties": {"valence offset": {"bar": "missed, with a mean error in a change of 0.92 eV, against a bar of 0.35 and 1.76 for predicting no change", "least_change_taken_as_resolved": "0.95 eV"}, "conduction offset": {"bar": "missed, with a mean error in a change of 0.70 eV, against a bar of 0.35 and 1.42 for predicting no change", "least_change_taken_as_resolved": "0.95 eV"}}}, "known_limit": "Our DFT code often warns that a k-mesh, which is shifted off Γ, lacks the crystal's symmetry. For 107 bulk crystals with that warning, the HSE06 gaps were within 0.1 eV of VASP's. Its effect on the slabs is untested.", "warnings": ["Nothing tests how far the two crystals would react in time, or whether this interface could be grown. Other faces, endings or oxygen contents can give very different values."], "substrate": {"formula": "RbO", "space_group": "Immm", "lattice_lengths_A": [4.14, 5.951, 7.025], "face": "(011)", "cells_in_the_ending": 1, "outer_planes_before_relaxing": "Rb, O at 0.5 Å, O at 1.7 Å, Rb at 2.2 Å", "on_the_relaxed_bare_face": "each element's outermost atom lies at a depth of 0.0 Å for Rb and 0.6 Å for O", "hse06_gap_eV": 3.5, "r2scan_rvv10_gap_without_spin_orbit_coupling_eV": 2.21, "spin_orbit_coupling_included": true, "bare_ionisation_energy_eV": 2.63, "bare_electron_affinity_eV": -0.87}, "film": {"formula": "RbCl", "space_group": "Fm-3m", "lattice_lengths_A": [6.553, 6.553, 6.553], "face": "(100)", "cells_in_the_ending": 1, "outer_planes_before_relaxing": "RbCl, RbCl at 3.3 Å", "on_the_relaxed_bare_face": "each element's outermost atom lies at a depth of 0.0 Å for Cl and 0.0 Å for Rb", "note": "The lattice lengths are the unstrained crystal's, and the bare levels the strained film's.", "hse06_gap_eV": 6.29, "r2scan_rvv10_gap_without_spin_orbit_coupling_eV": 5.52, "spin_orbit_coupling_included": true, "bare_ionisation_energy_eV": 6.98, "bare_electron_affinity_eV": 0.69}, "fit": "6 cells of RbCl(100) on 7 of RbO(011), with [01-1] along [01-1], in 133.4 Å² and 184 atoms; the film is strained by +4.2% and −0.7% in the plane and −0.2% along its normal", "values": {"valence_offset_eV": -3.76, "conduction_offset_eV": -0.96, "work_of_separation_J_per_m2": 0.27, "shortest_distance_across_A": 3.12, "interface_dipole_eV": 0.6, "alignment": "staggered (type II), with the lower conduction edge in RbCl and the higher valence edge in RbO"}, "standard_errors": {}, "definitions": {"valence_offset_eV": "The film's valence edge less the substrate's.", "conduction_offset_eV": "The film's conduction edge less the substrate's.", "work_of_separation_J_per_m2": "The energy to part the interface into two relaxed slabs, with the film still strained.", "shortest_distance_across_A": "The shortest distance between an atom of the substrate and one of the film.", "interface_dipole_eV": "How far joining raises the film's levels against the substrate's, from where a common vacuum level puts them."}, "search": ["the learned potential PET-MAD, with D3's dispersion, relaxed 32 placings, and has a work of separation of 0.36 J/m² for this one", "RbO ends, before relaxing and in one cell of its face, in Rb, O at 0.5 Å, O at 1.7 Å, Rb at 2.2 Å", "RbCl ends, before relaxing and in one cell of its face, in RbCl, RbCl at 3.3 Å"], "other_endings": [], "bonding": "shortest distance across 3.12 Å (Rb–O, the film's atom first); contacts within 1.17 times their covalent radii and 0.7 Å of both atoms' shortest: Rb–O 1.5 per nm² at 3.12–3.13 Å, Cl–Rb 5.2 per nm² at 3.15–3.48 Å, Rb–Rb 3.7 per nm² at 3.56–3.82 Å", "structure": {"cell_A": [[0.0, 9.207, 0.0], [-14.49, -4.603, 0.0], [0.0, 0.0, 50.4]], "symbols": "Rb O O Rb Rb O O Rb Rb O O Rb Rb O O Rb Rb O O Rb Rb O O Rb Rb O O Rb Rb O O Rb Rb O O Rb Rb O O Rb Rb O O Rb Rb O O Rb Rb O O Rb Rb O O Rb Rb O O Rb Rb O O Rb Rb O O Rb Rb O O Rb Rb O O Rb Rb O O Rb Rb O O Rb Rb O O Rb Rb O O Rb Rb O O Rb Rb O O Rb Rb O O Rb Rb O O Rb Rb O O Rb Rb Cl Rb Cl Rb Cl Rb Cl Rb Cl Rb Cl Rb Cl Rb Cl Rb Cl Rb Cl Rb Cl Rb Cl Rb Cl Rb Cl Rb Cl Rb Cl Rb Cl Rb Cl Rb Cl Rb Cl Rb Cl Rb Cl Rb Cl Rb Cl Rb Cl Rb Cl Rb Cl Rb Cl Rb Cl Rb Cl Rb Cl Rb Cl Rb Cl Rb Cl Rb Cl Rb Cl", "substrate_atoms": 112, "positions_from_the_learned_potential_A": [[-12.43, 1.63, 7.61], [-12.44, 4.46, 8.17], [-10.37, 0.84, 9.32], [-10.36, 3.65, 9.86], [-10.35, 0.91, 12.18], [-10.35, 3.7, 12.72], [-12.42, 0.08, 13.87], [-12.42, 2.88, 14.41], [-12.42, 0.15, 16.72], [-12.42, 2.95, 17.26], [-12.42, 3.93, 18.41], [-10.34, 2.14, 18.97], [-12.4, 3.98, 21.32], [-10.28, 2.19, 21.81], [-10.28, 3.16, 22.97], [-12.34, 1.34, 23.45], [-8.29, 1.63, 7.61], [-8.3, 4.46, 8.17], [-6.23, 0.84, 9.32], [-6.22, 3.65, 9.86], [-6.21, 0.91, 12.18], [-6.21, 3.7, 12.72], [-8.28, 0.08, 13.87], [-8.28, 2.88, 14.41], [-8.28, 0.15, 16.72], [-8.28, 2.95, 17.26], [-8.28, 3.93, 18.41], [-6.2, 2.13, 18.95], [-8.25, 3.98, 21.28], [-6.15, 2.17, 21.78], [-6.15, 3.18, 22.9], [-8.17, 1.37, 23.48], [-10.36, -2.98, 7.61], [-10.37, -0.15, 8.17], [-8.3, 5.44, 9.32], [-8.29, -0.96, 9.86], [-8.28, 5.51, 12.18], [-8.28, -0.9, 12.72], [-10.35, 4.68, 13.87], [-10.35, -1.73, 14.41], [-10.35, 4.75, 16.72], [-10.35, -1.66, 17.26], [-10.35, -0.68, 18.41], [-8.28, -2.47, 18.96], [-10.39, -0.62, 21.28], [-8.35, -2.41, 21.8], [-8.35, -1.43, 22.96], [-10.45, -3.24, 23.49], [-4.15, 1.63, 7.61], [-4.16, 4.46, 8.17], [-2.09, 0.84, 9.32], [-2.08, 3.65, 9.86], [-2.07, 0.91, 12.18], [-2.07, 3.7, 12.72], [-4.14, 0.08, 13.87], [-4.14, 2.88, 14.41], [-4.14, 0.15, 16.72], [-4.14, 2.95, 17.26], [-4.14, 3.93, 18.41], [-2.07, 2.12, 18.95], [-4.12, 3.98, 21.26], [-2.07, 2.14, 21.78], [-2.07, 3.18, 22.87], [-4.09, 1.38, 23.53], [-6.22, 6.23, 7.61], [-6.23, -0.15, 8.17], [-4.16, 5.44, 9.32], [-4.15, -0.96, 9.86], [-4.14, 5.51, 12.18], [-4.14, -0.9, 12.72], [-6.21, 4.68, 13.87], [-6.21, -1.73, 14.41], [-6.21, 4.75, 16.72], [-6.21, -1.66, 17.26], [-6.21, -0.68, 18.41], [-4.14, 6.75, 18.97], [-6.23, -0.62, 21.32], [-4.17, 6.81, 21.84], [-4.18, 7.75, 23.03], [-6.29, 5.95, 23.45], [-0.01, 1.63, 7.61], [-0.02, 4.46, 8.17], [-12.44, -3.76, 9.32], [-12.43, -0.96, 9.86], [-12.42, -3.7, 12.18], [-12.42, -0.9, 12.72], [-0.0, 0.08, 13.87], [-0.0, 2.88, 14.41], [-0.0, 0.15, 16.72], [-0.0, 2.95, 17.26], [-0.0, 3.93, 18.41], [-12.42, -2.47, 18.95], [-0.02, 3.98, 21.26], [-12.48, -2.44, 21.78], [-12.48, -1.43, 22.9], [-0.04, 1.37, 23.54], [-2.08, 6.23, 7.61], [-2.09, -0.15, 8.17], [-0.02, 5.44, 9.32], [-0.01, 8.25, 9.86], [-0.0, 5.51, 12.18], [-0.0, 8.31, 12.72], [-2.07, 4.68, 13.87], [-2.07, 7.48, 14.41], [-2.07, 4.75, 16.72], [-2.07, 7.55, 17.26], [-2.07, 8.53, 18.41], [-14.48, 2.14, 18.97], [-2.07, -0.63, 21.34], [-14.47, 2.21, 21.84], [-14.46, 3.14, 23.03], [-2.07, 5.94, 23.45], [-6.92, 5.56, 42.79], [-4.51, 3.25, 42.79], [-4.49, 3.26, 39.53], [-6.93, 5.55, 39.54], [-6.92, 5.56, 36.26], [-4.51, 3.25, 36.26], [-4.51, 3.25, 32.99], [-6.92, 5.56, 32.99], [-6.93, 5.57, 29.79], [-4.51, 3.26, 29.68], [-4.54, 3.34, 26.53], [-6.99, 5.55, 26.54], [-6.92, 0.95, 42.79], [-4.51, -1.35, 42.79], [-4.49, -1.34, 39.53], [-6.93, 0.95, 39.54], [-6.92, 0.95, 36.26], [-4.51, -1.35, 36.26], [-4.51, -1.35, 32.99], [-6.92, 0.95, 32.99], [-6.92, 0.95, 29.75], [-4.51, -1.34, 29.61], [-4.47, -1.37, 26.33], [-6.83, 0.96, 26.43], [-11.75, -3.65, 42.79], [-9.34, 3.25, 42.79], [-9.32, 3.26, 39.53], [-11.76, -3.65, 39.54], [-11.75, -3.65, 36.26], [-9.34, 3.25, 36.26], [-9.34, 3.25, 32.99], [-11.75, -3.65, 32.99], [-11.76, -3.65, 29.74], [-9.33, 3.26, 29.64], [-9.41, 3.29, 26.42], [-11.85, -3.64, 26.42], [-11.75, 0.95, 42.79], [-9.34, -1.35, 42.79], [-9.32, -1.34, 39.53], [-11.76, 0.95, 39.54], [-11.75, 0.95, 36.26], [-9.34, -1.35, 36.26], [-9.34, -1.35, 32.99], [-11.75, 0.95, 32.99], [-11.75, 0.97, 29.79], [-9.34, -1.34, 29.64], [-9.27, -1.31, 26.43], [-11.7, 0.94, 26.55], [-2.09, 0.95, 42.79], [-14.17, 3.25, 42.79], [-14.15, 3.26, 39.53], [-2.1, 0.95, 39.54], [-2.09, 0.95, 36.26], [-14.17, 3.25, 36.26], [-14.17, 3.25, 32.99], [-2.09, 0.95, 32.99], [-2.09, 0.95, 29.71], [-14.17, 3.27, 29.61], [-14.2, 3.23, 26.33], [-2.09, 0.97, 26.32], [-2.09, 5.56, 42.79], [-14.17, -1.35, 42.79], [-14.15, -1.34, 39.53], [-2.1, 5.55, 39.54], [-2.09, 5.56, 36.26], [-14.17, -1.35, 36.26], [-14.17, -1.35, 32.99], [-2.09, 5.56, 32.99], [-2.09, 5.58, 29.81], [-14.17, -1.35, 29.69], [-14.14, -1.26, 26.53], [-2.1, 5.54, 26.6]], "relaxed_positions_A": [[-12.43, 1.63, 7.61], [-12.44, 4.46, 8.17], [-10.37, 0.84, 9.32], [-10.36, 3.65, 9.86], [-10.35, 0.91, 12.18], [-10.35, 3.7, 12.72], [-12.42, 0.08, 13.87], [-12.42, 2.88, 14.41], [-12.42, 0.15, 16.72], [-12.42, 2.95, 17.26], [-12.42, 3.93, 18.41], [-10.34, 2.13, 18.96], [-12.4, 3.98, 21.32], [-10.28, 2.2, 21.83], [-10.27, 3.17, 22.99], [-12.33, 1.33, 23.44], [-8.29, 1.63, 7.61], [-8.3, 4.46, 8.17], [-6.23, 0.84, 9.32], [-6.22, 3.65, 9.86], [-6.21, 0.91, 12.18], [-6.21, 3.7, 12.72], [-8.28, 0.08, 13.87], [-8.28, 2.88, 14.41], [-8.28, 0.15, 16.72], [-8.28, 2.95, 17.26], [-8.28, 3.93, 18.41], [-6.2, 2.12, 18.95], [-8.25, 4.0, 21.27], [-6.14, 2.16, 21.79], [-6.14, 3.2, 22.89], [-8.16, 1.36, 23.46], [-10.36, -2.98, 7.61], [-10.37, -0.15, 8.17], [-8.3, 5.44, 9.32], [-8.29, -0.96, 9.86], [-8.28, 5.51, 12.18], [-8.28, -0.9, 12.72], [-10.35, 4.68, 13.87], [-10.35, -1.73, 14.41], [-10.35, 4.75, 16.72], [-10.35, -1.66, 17.26], [-10.35, -0.68, 18.41], [-8.29, -2.47, 18.96], [-10.38, -0.61, 21.26], [-8.36, -2.41, 21.83], [-8.36, -1.43, 22.98], [-10.46, -3.24, 23.47], [-4.15, 1.63, 7.61], [-4.16, 4.46, 8.17], [-2.09, 0.84, 9.32], [-2.08, 3.65, 9.86], [-2.07, 0.91, 12.18], [-2.07, 3.7, 12.72], [-4.14, 0.08, 13.87], [-4.14, 2.88, 14.41], [-4.14, 0.15, 16.72], [-4.14, 2.95, 17.26], [-4.14, 3.93, 18.41], [-2.07, 2.11, 18.95], [-4.12, 4.0, 21.23], [-2.07, 2.14, 21.78], [-2.07, 3.2, 22.85], [-4.09, 1.39, 23.5], [-6.22, 6.23, 7.61], [-6.23, -0.15, 8.17], [-4.16, 5.44, 9.32], [-4.15, -0.96, 9.86], [-4.14, 5.51, 12.18], [-4.14, -0.9, 12.72], [-6.21, 4.68, 13.87], [-6.21, -1.73, 14.41], [-6.21, 4.75, 16.72], [-6.21, -1.66, 17.26], [-6.21, -0.68, 18.41], [-4.14, 6.74, 18.97], [-6.23, -0.62, 21.31], [-4.17, 6.82, 21.87], [-4.18, 7.74, 23.06], [-6.3, 5.93, 23.44], [-0.01, 1.63, 7.61], [-0.02, 4.46, 8.17], [-12.44, -3.76, 9.32], [-12.43, -0.96, 9.86], [-12.42, -3.7, 12.18], [-12.42, -0.9, 12.72], [0.0, 0.08, 13.87], [0.0, 2.88, 14.41], [0.0, 0.15, 16.72], [0.0, 2.95, 17.26], [0.0, 3.93, 18.41], [-12.43, -2.49, 18.95], [-0.01, 4.0, 21.23], [-12.48, -2.44, 21.79], [-12.48, -1.41, 22.88], [-0.05, 1.39, 23.51], [-2.08, 6.23, 7.61], [-2.09, -0.15, 8.17], [-0.02, 5.44, 9.32], [-0.01, 8.25, 9.86], [0.0, 5.51, 12.18], [0.0, 8.31, 12.72], [-2.07, 4.68, 13.87], [-2.07, 7.48, 14.41], [-2.07, 4.75, 16.72], [-2.07, 7.55, 17.26], [-2.07, 8.53, 18.41], [-14.49, 2.14, 18.97], [-2.07, -0.62, 21.34], [-14.46, 2.22, 21.87], [-14.45, 3.14, 23.07], [-2.07, 5.91, 23.44], [-6.92, 5.57, 42.71], [-4.51, 3.27, 42.71], [-4.5, 3.28, 39.46], [-6.93, 5.57, 39.46], [-6.92, 5.57, 36.18], [-4.51, 3.27, 36.18], [-4.51, 3.27, 32.91], [-6.92, 5.57, 32.91], [-6.93, 5.58, 29.7], [-4.5, 3.27, 29.65], [-4.55, 3.35, 26.45], [-6.99, 5.55, 26.52], [-6.92, 0.97, 42.71], [-4.51, -1.34, 42.71], [-4.5, -1.33, 39.46], [-6.93, 0.97, 39.46], [-6.92, 0.97, 36.18], [-4.51, -1.34, 36.18], [-4.51, -1.34, 32.91], [-6.92, 0.97, 32.91], [-6.92, 0.96, 29.65], [-4.51, -1.33, 29.58], [-4.46, -1.35, 26.18], [-6.83, 0.98, 26.41], [-11.75, -3.64, 42.71], [-9.34, 3.27, 42.71], [-9.33, 3.28, 39.46], [-11.76, -3.64, 39.46], [-11.75, -3.64, 36.18], [-9.34, 3.27, 36.18], [-9.34, 3.27, 32.91], [-11.75, -3.64, 32.91], [-11.76, -3.64, 29.65], [-9.34, 3.27, 29.6], [-9.43, 3.3, 26.3], [-11.84, -3.63, 26.39], [-11.75, 0.97, 42.71], [-9.34, -1.34, 42.71], [-9.33, -1.33, 39.46], [-11.76, 0.97, 39.46], [-11.75, 0.97, 36.18], [-9.34, -1.34, 36.18], [-9.34, -1.34, 32.91], [-11.75, 0.97, 32.91], [-11.75, 0.98, 29.71], [-9.34, -1.33, 29.61], [-9.25, -1.29, 26.31], [-11.7, 0.95, 26.53], [-2.09, 0.97, 42.71], [-14.17, 3.27, 42.71], [-14.16, 3.28, 39.46], [-2.1, 0.97, 39.46], [-2.09, 0.97, 36.18], [-14.17, 3.27, 36.18], [-14.17, 3.27, 32.91], [-2.09, 0.97, 32.91], [-2.09, 0.95, 29.62], [-14.17, 3.27, 29.58], [-14.21, 3.25, 26.18], [-2.09, 1.0, 26.31], [-2.09, 5.57, 42.71], [-14.17, -1.34, 42.71], [-14.16, -1.33, 39.46], [-2.1, 5.57, 39.46], [-2.09, 5.57, 36.18], [-14.17, -1.34, 36.18], [-14.17, -1.34, 32.91], [-2.09, 5.57, 32.91], [-2.09, 5.59, 29.73], [-14.17, -1.34, 29.66], [-14.13, -1.25, 26.45], [-2.1, 5.55, 26.57]], "largest_force_eV_per_A": 0.051}, "run_times": ["structure search with the learned potential PET-MAD and D3 (184 atoms): 390 s on 16 vCPUs (AMD EPYC).", "r²SCAN+rVV10 potentials and edges of a bulk crystal in our DFT code, 2 runs (2 to 4 atoms): 4 to 5 s each on 16 vCPUs (AMD EPYC).", "HSE06 band edges of a bulk crystal in our DFT code, 2 runs (2 to 4 atoms): 5 to 6 s each on 16 vCPUs (AMD EPYC).", "r²SCAN+rVV10 relaxation of a slab in our DFT code, 3 runs (72 to 184 atoms): 42 to 604 s each on 16 vCPUs (AMD EPYC).", "r²SCAN+rVV10 single point of a slab in our DFT code, 3 runs (72 to 184 atoms): 58 to 342 s each on 16 vCPUs (AMD EPYC)."]}